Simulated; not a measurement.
{"material": "F-43m AgI(100) on P3₁21 Te(10-10)", "family": "junctions of semiconductors and insulators", "design": {"substrate": "Te", "film": "AgI", "fit": 1}, "method": "One abrupt interface between two stoichiometric slabs in vacuum, at 0 K, with the film strained to the substrate. Indices are on the axes of each space group's standard setting. Each crystal was relaxed beforehand in r²SCAN+rVV10 in VASP. The learned potential PET-MAD ranked its faces and endings, and with D3 chose the arrangement, and but for magnetic metals and some other magnets set the film's thinning and inner displacements and each slab's far face, which DFT holds as they are. r²SCAN+rVV10 in our DFT code (PAW, 480 eV, dipole correction) relaxed up to 6 Å on each side of the interface, and the same atoms of each slab alone, for up to three pairs of endings. The values are those of the pair with the highest work of separation less the cost of its two cuts, which is the potential's less what the bare slabs gain in DFT. Band edges are those of the unstrained bulk crystals in HSE06, plus any spin–orbit shift from r²SCAN in VASP, lined up by the atoms' potentials in each slab's middle, and followed to the interface along any field there.", "check_against_measurements": {"summary": "The valence offsets were compared with published measurements on 103 pairs, whatever face was measured, and the conduction offsets on 40, many of them derived from measured gaps. They were 0.91 and 0.93 eV off (root mean square). Half of the valence offsets were within 0.38 eV, but 19 missed by over 1 eV, and the worst by 3.9 eV. Sorted afterwards, those with a face that is said to be made neutral by a partly filled plane, or with a warning of a field, did no better than predicting no change, and those with a gap of over 6 eV were about 1.2 eV off. The work and the dipole are unchecked. About a fifth of the library was added after this comparison: most of its magnets, ordered alloys and semimetals, every crystal of over 24 atoms, and those with Pr, Nd or a noble gas.", "properties": {"valence offset": {"bar": "missed, with a mean error in a change of 0.92 eV, against a bar of 0.35 and 1.76 for predicting no change", "least_change_taken_as_resolved": "0.95 eV"}, "conduction offset": {"bar": "missed, with a mean error in a change of 0.70 eV, against a bar of 0.35 and 1.42 for predicting no change", "least_change_taken_as_resolved": "0.95 eV"}}}, "known_limit": "Our DFT code often warns that a k-mesh, which is shifted off Γ, lacks the crystal's symmetry. For 107 bulk crystals with that warning, the HSE06 gaps were within 0.1 eV of VASP's. Its effect on the slabs is untested.", "warnings": ["Nothing tests how far the two crystals would react in time, or whether this interface could be grown. Other faces, endings or oxygen contents can give very different values."], "caution": "Some of these results are doubtful; see the notes after them.", "substrate": {"formula": "Te", "space_group": "P3_121", "lattice_lengths_A": [4.467, 4.467, 5.95], "face": "(10-10)", "cells_in_the_ending": 1, "outer_planes_before_relaxing": "Te, Te at 1.0 Å, Te at 2.1 Å", "hse06_gap_eV": 0.41, "r2scan_rvv10_gap_without_spin_orbit_coupling_eV": 0.34, "spin_orbit_coupling_included": true, "bare_ionisation_energy_eV": 4.7, "bare_electron_affinity_eV": 4.29}, "film": {"formula": "AgI", "space_group": "F-43m", "lattice_lengths_A": [6.512, 6.512, 6.512], "face": "(100)", "cells_in_the_ending": 2, "outer_planes_before_relaxing": "Ag, I₂ at 1.6 Å", "on_the_relaxed_bare_face": "each element's outermost atom lies at a depth of 0.0 Å for I and 0.8 Å for Ag", "note": "The lattice lengths are the unstrained crystal's, and the bare levels the strained film's.", "hse06_gap_eV": 2.28, "r2scan_rvv10_gap_without_spin_orbit_coupling_eV": 1.75, "spin_orbit_coupling_included": true, "bare_ionisation_energy_eV": 6.34, "bare_electron_affinity_eV": 4.07}, "fit": "8 cells of AgI(100) on 6 of Te(10-10), with [011] along [1-210], in 159.5 Å² and 204 atoms; the film is strained by −3.0% and −3.1% in the plane and +5.2% along its normal", "values": {"valence_offset_eV": -0.29, "conduction_offset_eV": 1.57, "work_of_separation_J_per_m2": 0.28, "shortest_distance_across_A": 2.76, "interface_dipole_eV": 1.35, "alignment": "straddling (type I), with the lower conduction edge in Te and the higher valence edge in Te"}, "standard_errors": {}, "definitions": {"valence_offset_eV": "The film's valence edge less the substrate's.", "conduction_offset_eV": "The film's conduction edge less the substrate's.", "work_of_separation_J_per_m2": "The energy to part the interface into two relaxed slabs, with the film still strained.", "shortest_distance_across_A": "The shortest distance between an atom of the substrate and one of the film.", "interface_dipole_eV": "How far joining raises the film's levels against the substrate's, from where a common vacuum level puts them."}, "search": ["the learned potential PET-MAD, with D3's dispersion, relaxed 32 placings of 2 pairs of endings, and has a work of separation of 0.31 J/m² for this one", "Te ends, before relaxing and in one cell of its face, in Te, Te at 1.0 Å, Te at 2.1 Å", "AgI(100) is made neutral by a partly filled outer plane, and ends, before relaxing and in 2 cells of its face, in Ag, I₂ at 1.6 Å"], "other_endings": ["in the same DFT with AgI ending in I, Ag₂ at 1.6 Å, which ranks 0.28 J/m² behind: valence offset −1.98 eV, conduction offset −0.11 eV, dipole −0.02 eV and work of separation 0.14 J/m², with a bare ionisation energy of 6.66 eV for AgI and I–Te nearest across (its joined cell's furthest atom, of I, moved 1.31 Å; less sure, for a rearranged joined cell and a slab that may have changed form)"], "bonding": "shortest distance across 2.76 Å (Ag–Te, the film's atom first); contacts within 1.17 times their covalent radii and 0.7 Å of both atoms' shortest: Ag–Te 3.8 per nm² at 2.76–3.18 Å", "structure": {"cell_A": [[8.933, 0.0, 0.0], [0.0, 17.851, 0.0], [0.0, 0.0, 56.0]], "symbols": "Te Te Te Te Te Te Te Te Te Te Te Te Te Te Te Te Te Te Te Te Te Te Te Te Te Te Te Te Te Te Te Te Te Te Te Te Te Te Te Te Te Te Te Te Te Te Te Te Te Te Te Te Te Te Te Te Te Te Te Te Te Te Te Te Te Te Te Te Te Te Te Te Te Te Te Te Te Te Te Te Te Te Te Te Te Te Te Te Te Te Te Te Te Te Te Te Te Te Te Te Te Te Te Te Te Te Te Te Ag I I Ag Ag I I Ag Ag I I Ag Ag I I Ag Ag I I Ag Ag I I Ag Ag I I Ag Ag I I Ag Ag I I Ag Ag I I Ag Ag I I Ag Ag I I Ag Ag I I Ag Ag I I Ag Ag I I Ag Ag I I Ag Ag I I Ag Ag I I Ag Ag I I Ag Ag I I Ag Ag I I Ag Ag I I Ag Ag I I Ag Ag I I Ag", "substrate_atoms": 108, "positions_from_the_learned_potential_A": [[2.75, 17.74, 7.17], [1.07, 1.9, 8.09], [2.82, 3.88, 9.2], [0.57, 17.84, 11.09], [3.28, 1.98, 12.11], [0.59, 3.97, 13.13], [2.83, 0.0, 14.95], [1.05, 1.98, 15.98], [2.83, 3.97, 17.0], [0.59, 0.0, 18.82], [3.28, 1.98, 19.84], [0.59, 3.97, 20.87], [2.83, 0.0, 22.69], [1.05, 1.98, 23.71], [2.8, 3.99, 24.73], [0.54, 0.09, 26.72], [3.32, 2.09, 27.76], [0.53, 4.06, 28.63], [2.75, 5.84, 7.17], [1.07, 7.85, 8.09], [2.82, 9.83, 9.2], [0.57, 5.94, 11.09], [3.28, 7.93, 12.11], [0.59, 9.92, 13.13], [2.83, 5.95, 14.95], [1.05, 7.93, 15.98], [2.83, 9.92, 17.0], [0.59, 5.95, 18.82], [3.28, 7.93, 19.84], [0.59, 9.92, 20.87], [2.83, 5.95, 22.69], [1.05, 7.93, 23.71], [2.8, 9.92, 24.73], [0.61, 5.97, 26.6], [3.28, 7.99, 27.65], [0.55, 10.12, 28.67], [2.75, 11.79, 7.17], [1.07, 13.8, 8.09], [2.82, 15.78, 9.2], [0.57, 11.89, 11.09], [3.28, 13.88, 12.11], [0.59, 15.87, 13.13], [2.83, 11.9, 14.95], [1.05, 13.88, 15.98], [2.83, 15.87, 17.0], [0.59, 11.9, 18.82], [3.28, 13.88, 19.84], [0.59, 15.87, 20.87], [2.83, 11.9, 22.69], [1.05, 13.88, 23.71], [2.82, 15.88, 24.73], [0.55, 11.99, 26.58], [3.25, 13.92, 27.66], [0.45, 15.87, 28.7], [7.22, 17.74, 7.17], [5.54, 1.9, 8.09], [7.28, 3.88, 9.2], [5.04, 17.84, 11.09], [7.75, 1.98, 12.11], [5.06, 3.97, 13.13], [7.29, 0.0, 14.95], [5.52, 1.98, 15.98], [7.29, 3.97, 17.0], [5.06, 0.0, 18.82], [7.75, 1.98, 19.84], [5.06, 3.97, 20.87], [7.29, 0.0, 22.69], [5.52, 1.98, 23.71], [7.27, 3.98, 24.73], [5.06, 0.04, 26.7], [7.72, 2.08, 27.72], [5.06, 4.12, 28.64], [7.22, 5.84, 7.17], [5.54, 7.85, 8.09], [7.28, 9.83, 9.2], [5.04, 5.94, 11.09], [7.75, 7.93, 12.11], [5.06, 9.92, 13.13], [7.29, 5.95, 14.95], [5.52, 7.93, 15.98], [7.29, 9.92, 17.0], [5.06, 5.95, 18.82], [7.75, 7.93, 19.84], [5.06, 9.92, 20.87], [7.29, 5.95, 22.69], [5.52, 7.93, 23.71], [7.26, 9.93, 24.73], [5.06, 6.05, 26.6], [7.84, 7.98, 27.76], [4.95, 10.04, 28.62], [7.22, 11.79, 7.17], [5.54, 13.8, 8.09], [7.28, 15.78, 9.2], [5.04, 11.89, 11.09], [7.75, 13.88, 12.11], [5.06, 15.87, 13.13], [7.29, 11.9, 14.95], [5.52, 13.88, 15.98], [7.29, 15.87, 17.0], [5.06, 11.9, 18.82], [7.75, 13.88, 19.84], [5.06, 15.87, 20.87], [7.29, 11.9, 22.69], [5.52, 13.88, 23.71], [7.29, 15.88, 24.75], [4.98, 12.0, 26.55], [7.7, 13.91, 27.6], [4.89, 15.95, 28.71], [6.7, 11.16, 47.91], [8.63, 15.67, 48.83], [4.77, 15.66, 48.82], [4.43, 0.05, 47.14], [4.41, 13.44, 47.12], [6.67, 13.4, 45.32], [6.66, 0.04, 45.31], [6.67, 11.18, 43.58], [6.67, 15.65, 43.58], [8.9, 15.65, 41.86], [4.44, 15.65, 41.86], [8.9, 13.41, 40.15], [4.44, 13.41, 40.15], [6.67, 13.41, 38.44], [6.67, 0.03, 38.44], [6.67, 11.18, 36.72], [6.67, 15.65, 36.72], [8.88, 15.51, 34.97], [4.43, 15.85, 35.0], [8.85, 13.22, 33.22], [4.31, 13.67, 33.21], [6.61, 13.68, 31.58], [6.39, 0.8, 31.5], [7.31, 16.21, 30.55], [6.7, 2.23, 47.91], [8.63, 6.74, 48.83], [4.77, 6.74, 48.82], [4.43, 8.97, 47.14], [4.41, 4.51, 47.12], [6.67, 4.48, 45.32], [6.66, 8.96, 45.31], [6.67, 2.26, 43.58], [6.67, 6.72, 43.58], [8.9, 6.72, 41.86], [4.44, 6.72, 41.86], [8.9, 4.49, 40.15], [4.44, 4.49, 40.15], [6.67, 4.49, 38.44], [6.67, 8.95, 38.44], [6.67, 2.26, 36.72], [6.67, 6.72, 36.72], [8.91, 6.49, 35.07], [4.45, 7.02, 35.05], [0.31, 4.2, 33.37], [4.77, 4.81, 33.39], [7.01, 4.82, 31.72], [6.65, 9.48, 31.81], [7.38, 7.18, 30.36], [2.23, 15.62, 47.91], [4.16, 2.28, 48.83], [0.3, 2.27, 48.82], [8.89, 4.51, 47.14], [8.88, 0.05, 47.12], [2.2, 0.02, 45.32], [2.19, 4.5, 45.31], [2.2, 15.65, 43.58], [2.2, 2.26, 43.58], [4.44, 2.26, 41.86], [8.9, 2.26, 41.86], [4.44, 0.03, 40.15], [8.9, 0.03, 40.15], [2.2, 0.03, 38.44], [2.2, 4.49, 38.44], [2.2, 15.65, 36.72], [2.2, 2.26, 36.72], [4.44, 2.46, 35.05], [8.91, 1.96, 35.02], [4.22, 0.29, 33.25], [8.49, 17.64, 33.08], [2.04, 17.25, 31.72], [2.56, 4.15, 31.75], [2.98, 1.67, 30.49], [2.23, 6.69, 47.91], [4.16, 11.21, 48.83], [0.3, 11.2, 48.82], [8.89, 13.44, 47.14], [8.88, 8.98, 47.12], [2.2, 8.94, 45.32], [2.19, 13.43, 45.31], [2.2, 6.72, 43.58], [2.2, 11.18, 43.58], [4.44, 11.18, 41.86], [8.9, 11.18, 41.86], [4.44, 8.95, 40.15], [8.9, 8.95, 40.15], [2.2, 8.95, 38.44], [2.2, 13.41, 38.44], [2.2, 6.72, 36.72], [2.2, 11.18, 36.72], [4.42, 11.41, 35.0], [8.91, 11.06, 35.03], [4.19, 9.26, 33.17], [8.86, 8.74, 33.37], [2.09, 8.22, 31.66], [2.14, 13.13, 31.48], [2.94, 10.67, 30.48]], "relaxed_positions_A": [[2.75, 17.74, 7.17], [1.07, 1.9, 8.09], [2.82, 3.88, 9.2], [0.57, 17.84, 11.09], [3.28, 1.98, 12.11], [0.59, 3.97, 13.13], [2.83, 0.0, 14.95], [1.05, 1.98, 15.98], [2.83, 3.97, 17.0], [0.59, 0.0, 18.82], [3.28, 1.98, 19.84], [0.59, 3.97, 20.87], [2.83, 0.0, 22.69], [1.05, 1.98, 23.71], [2.8, 3.98, 24.73], [0.53, 0.04, 26.72], [3.29, 2.06, 27.77], [0.54, 4.06, 28.62], [2.75, 5.84, 7.17], [1.07, 7.85, 8.09], [2.82, 9.83, 9.2], [0.57, 5.94, 11.09], [3.28, 7.93, 12.11], [0.59, 9.92, 13.13], [2.83, 5.95, 14.95], [1.05, 7.93, 15.98], [2.83, 9.92, 17.0], [0.59, 5.95, 18.82], [3.28, 7.93, 19.84], [0.59, 9.92, 20.87], [2.83, 5.95, 22.69], [1.05, 7.93, 23.71], [2.81, 9.92, 24.74], [0.63, 5.97, 26.6], [3.27, 7.97, 27.62], [0.57, 10.09, 28.65], [2.75, 11.79, 7.17], [1.07, 13.8, 8.09], [2.82, 15.78, 9.2], [0.57, 11.89, 11.09], [3.28, 13.88, 12.11], [0.59, 15.87, 13.13], [2.83, 11.9, 14.95], [1.05, 13.88, 15.98], [2.83, 15.87, 17.0], [0.59, 11.9, 18.82], [3.28, 13.88, 19.84], [0.59, 15.87, 20.87], [2.83, 11.9, 22.69], [1.05, 13.88, 23.71], [2.81, 15.87, 24.74], [0.54, 11.96, 26.56], [3.24, 13.91, 27.61], [0.42, 15.84, 28.68], [7.22, 17.74, 7.17], [5.54, 1.9, 8.09], [7.28, 3.88, 9.2], [5.04, 17.84, 11.09], [7.75, 1.98, 12.11], [5.06, 3.97, 13.13], [7.29, 0.0, 14.95], [5.52, 1.98, 15.98], [7.29, 3.97, 17.0], [5.06, 0.0, 18.82], [7.75, 1.98, 19.84], [5.06, 3.97, 20.87], [7.29, 0.0, 22.69], [5.52, 1.98, 23.71], [7.28, 3.97, 24.74], [5.04, 0.02, 26.71], [7.72, 2.06, 27.69], [5.06, 4.1, 28.63], [7.22, 5.84, 7.17], [5.54, 7.85, 8.09], [7.28, 9.83, 9.2], [5.04, 5.94, 11.09], [7.75, 7.93, 12.11], [5.06, 9.92, 13.13], [7.29, 5.95, 14.95], [5.52, 7.93, 15.98], [7.29, 9.92, 17.0], [5.06, 5.95, 18.82], [7.75, 7.93, 19.84], [5.06, 9.92, 20.87], [7.29, 5.95, 22.69], [5.52, 7.93, 23.71], [7.26, 9.92, 24.73], [5.08, 6.03, 26.6], [7.84, 7.97, 27.76], [4.94, 10.03, 28.63], [7.22, 11.79, 7.17], [5.54, 13.8, 8.09], [7.28, 15.78, 9.2], [5.04, 11.89, 11.09], [7.75, 13.88, 12.11], [5.06, 15.87, 13.13], [7.29, 11.9, 14.95], [5.52, 13.88, 15.98], [7.29, 15.87, 17.0], [5.06, 11.9, 18.82], [7.75, 13.88, 19.84], [5.06, 15.87, 20.87], [7.29, 11.9, 22.69], [5.52, 13.88, 23.71], [7.28, 15.88, 24.75], [4.97, 11.98, 26.53], [7.65, 13.88, 27.55], [4.91, 15.91, 28.69], [6.69, 11.16, 47.86], [8.62, 15.68, 48.78], [4.76, 15.67, 48.77], [4.41, 0.06, 47.09], [4.4, 13.45, 47.08], [6.65, 13.41, 45.27], [6.64, 0.05, 45.26], [6.66, 11.19, 43.53], [6.66, 15.65, 43.53], [8.89, 15.65, 41.82], [4.42, 15.65, 41.82], [8.89, 13.42, 40.1], [4.42, 13.42, 40.1], [6.66, 13.42, 38.39], [6.66, 0.04, 38.39], [6.66, 11.19, 36.68], [6.66, 15.65, 36.68], [8.87, 15.52, 34.92], [4.42, 15.85, 34.94], [8.84, 13.22, 33.2], [4.3, 13.67, 33.18], [6.61, 13.66, 31.52], [6.36, 0.78, 31.43], [7.38, 16.19, 30.64], [6.69, 2.24, 47.86], [8.62, 6.75, 48.78], [4.76, 6.75, 48.77], [4.41, 8.98, 47.09], [4.4, 4.52, 47.08], [6.65, 4.49, 45.27], [6.64, 8.97, 45.26], [6.66, 2.27, 43.53], [6.66, 6.73, 43.53], [8.89, 6.73, 41.82], [4.42, 6.73, 41.82], [8.89, 4.5, 40.1], [4.42, 4.5, 40.1], [6.66, 4.5, 38.39], [6.66, 8.96, 38.39], [6.66, 2.27, 36.68], [6.66, 6.73, 36.68], [8.9, 6.5, 35.02], [4.43, 7.02, 35.0], [0.31, 4.21, 33.34], [4.77, 4.8, 33.36], [7.0, 4.81, 31.66], [6.64, 9.48, 31.78], [7.42, 7.19, 30.38], [2.22, 15.63, 47.86], [4.15, 2.29, 48.78], [0.29, 2.28, 48.77], [8.88, 4.52, 47.09], [8.87, 0.06, 47.08], [2.19, 0.02, 45.27], [2.18, 4.51, 45.26], [2.19, 15.65, 43.53], [2.19, 2.27, 43.53], [4.42, 2.27, 41.82], [8.89, 2.27, 41.82], [4.42, 0.04, 40.1], [8.89, 0.04, 40.1], [2.19, 0.04, 38.39], [2.19, 4.5, 38.39], [2.19, 15.65, 36.68], [2.19, 2.27, 36.68], [4.43, 2.46, 34.99], [8.89, 1.97, 34.96], [4.19, 0.28, 33.22], [8.48, 17.66, 33.07], [2.0, 17.27, 31.64], [2.55, 4.17, 31.69], [3.13, 1.68, 30.56], [2.22, 6.7, 47.86], [4.15, 11.22, 48.78], [0.29, 11.21, 48.77], [8.88, 13.45, 47.09], [8.87, 8.99, 47.08], [2.19, 8.95, 45.27], [2.18, 13.44, 45.26], [2.19, 6.73, 43.53], [2.19, 11.19, 43.53], [4.42, 11.19, 41.82], [8.89, 11.19, 41.82], [4.42, 8.96, 40.1], [8.89, 8.96, 40.1], [2.19, 8.96, 38.39], [2.19, 13.42, 38.39], [2.19, 6.73, 36.68], [2.19, 11.19, 36.68], [4.41, 11.41, 34.95], [8.9, 11.06, 34.98], [4.16, 9.25, 33.15], [8.86, 8.74, 33.35], [2.07, 8.21, 31.59], [2.13, 13.12, 31.43], [3.04, 10.67, 30.57]], "largest_force_eV_per_A": 0.034}, "notes_on_the_results": {"warnings": ["AgI's bare levels, and so the dipole, are those of its partly filled plane, and may be far from a real surface's. So may the line-up, where the crystals hardly bond.", "The joined cell has rearranged, moving an atom of Ag in AgI by 1.3 Å, and another search could end elsewhere.", "Alone, the slab of AgI has rearranged, moving an atom of Ag by 2.7 Å. Its bare levels are that slab's, and the work is measured against it."]}, "run_times": ["structure search with the learned potential PET-MAD and D3 (204 atoms): 451 s on 16 vCPUs (AMD EPYC).", "r²SCAN+rVV10 potentials and edges of a bulk crystal in our DFT code, 2 runs (2 to 3 atoms): 4 to 6 s each on 16 vCPUs (AMD EPYC).", "HSE06 band edges of a bulk crystal in our DFT code, 2 runs (2 to 3 atoms): 7 to 8 s each on 16 vCPUs (AMD EPYC).", "r²SCAN+rVV10 relaxation of a slab in our DFT code, 4 runs (96 to 204 atoms): 92 to 992 s each on 16 vCPUs (AMD EPYC).", "r²SCAN+rVV10 single point of a slab in our DFT code, 2 runs (204 atoms): 521 to 524 s each on 60 vCPUs (Intel Xeon).", "r²SCAN+rVV10 single point of a slab in our DFT code, 3 runs (96 to 108 atoms): 178 to 328 s each on 16 vCPUs (Intel Xeon).", "r²SCAN+rVV10 relaxation of a slab in our DFT code (204 atoms): 665 s on 60 vCPUs (Intel Xeon).", "r²SCAN+rVV10 relaxation of a slab in our DFT code, with no result as it stopped with an error, 2 runs: 238 to 304 s each on 16 vCPUs (AMD EPYC)."]}